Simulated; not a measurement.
{"material": "P6₃/mmc Zn(0001) on R-3m GeSb₂Te₄(0001)", "family": "metals on semiconductors and insulators", "design": {"substrate": "GeSb2Te4", "film": "Zn", "fit": 1}, "method": "One abrupt interface between two stoichiometric slabs in vacuum, at 0 K, with the film strained to the substrate. Indices are on the axes of each space group's standard setting. Each crystal was relaxed beforehand in r²SCAN+rVV10 in VASP. The learned potential PET-MAD ranked its faces and endings, and with D3 chose the arrangement, and but for magnetic metals and some other magnets set the film's thinning and inner displacements and each slab's far face, which DFT holds as they are. r²SCAN+rVV10 in our DFT code (PAW, 480 eV, dipole correction) relaxed up to 6 Å on each side of the interface, and the same atoms of each slab alone, for up to three pairs of endings. The values are those of the pair with the highest work of separation less the cost of its two cuts, which is the potential's less what the bare slabs gain in DFT. Band edges are those of the unstrained bulk crystals in HSE06, plus any spin–orbit shift, lined up by the atoms' potentials in each slab's middle, and followed to the interface along any field there. The spin–orbit shifts of GeSb₂Te₄ are HSE06's own, on that build. They're how far the whole zone's edges move, against the mean potential, when the coupling is turned on.", "check_against_measurements": {"summary": "The barriers were compared with published measurements on 249 pairs, whatever face was measured and with a pair's two barriers related by its measured gap, and were 0.45 eV off for electrons and 0.53 for holes (root mean square), with the largest misses on wide gaps. Their differences between two substrates under one metal beat predicting none, though for electrons only narrowly without the gaps of over 5 eV, but those between two metals on one substrate didn't: they were 0.44 eV off against 0.38, though 70% of those measured at 0.2 eV or more had the right sign. The works were compared with those of 62 pairs, mostly from liquid drops on ceramics or glass and then raised by 28% (the median by which the solid metals' calculated surface energies exceed their liquids' measured surface tensions), and were 0.76 J/m² too high on average, most of all on nitrides, SiC and diamond, and their differences were worse than predicting none (1.04 against 0.54 J/m²). The dipole is unchecked. Where two metals' barriers were calculated to differ by 0.65 eV or more, the measured difference was typically a third of that, so a ranking of metals is the calculation's, and may not hold in real contacts. The 25 electron barriers that were calculated at 0.6 eV or less, with 1.5 eV or more for holes, were 0.5 eV too low on average. About a fifth of the library was added after this comparison: most of its magnets, ordered alloys and semimetals, every crystal of over 24 atoms, and those with Pr, Nd or a noble gas. Eleven electron barriers with those metals, seven of them Cr's, were then 0.77 eV off, or 0.43 without Cr on BN, which was 2.2 eV too low. Three more were stopped unfinished.", "properties": {"electron barrier": {"bar": "missed, with an error in a change of substrate of 0.63 eV, against a bar of 0.40 and 1.31 for predicting no change", "least_change_taken_as_resolved": "0.65 eV"}, "hole barrier": {"bar": "missed, with an error in a change of substrate of 0.80 eV, against a bar of 0.40 and 1.71 for predicting no change", "least_change_taken_as_resolved": "0.8 eV"}}, "failed": {"a barrier's change between two metals on one substrate": "an error of 0.44 eV, against a bar of 0.40 and 0.38 for predicting no change", "work of separation": "an error in a change of 1.04 J/m², against a bar of 0.45 and 0.54 for predicting no change"}}, "known_limit": "Against measurements of liquid metals on crystals with a gap, this method's works of separation did worse than predicting no change. They are those of ideal, clean faces, and can be many times the measured ones, above all on diamond, SiC and nitrides. Our DFT code often warns that a k-mesh, which is shifted off Γ, lacks the crystal's symmetry. For 107 bulk crystals with that warning, the HSE06 gaps were within 0.1 eV of VASP's. Its effect on the slabs is untested.", "warnings": ["GeSb₂Te₄ is a small ordered cell, which stands for a crystal whose mixed atoms are usually disordered. Its gap and band edges may differ from a random one's by a few tenths of an eV.", "Nothing tests how far the two crystals would react in time, or whether this interface could be grown. Other faces, endings or oxygen contents can give very different values."], "caution": "Some of these results are doubtful; see the notes after them.", "substrate": {"formula": "GeSb2Te4", "space_group": "R-3m", "lattice_lengths_A": [4.26, 4.26, 41.25], "face": "(0001)", "cells_in_the_ending": 1, "outer_planes_before_relaxing": "Te, Sb at 1.7 Å", "on_the_relaxed_bare_face": "each element's outermost atom lies at a depth of 0.0 Å for Te, 1.7 Å for Sb and 5.4 Å for Ge", "hse06_gap_eV": 0.12, "r2scan_rvv10_gap_without_spin_orbit_coupling_eV": 0.31, "spin_orbit_coupling_included": true, "bare_ionisation_energy_eV": 4.57, "bare_electron_affinity_eV": 4.44}, "film": {"formula": "Zn", "space_group": "P6_3/mmc", "lattice_lengths_A": [2.628, 2.628, 4.727], "face": "(0001)", "cells_in_the_ending": 1, "outer_planes_before_relaxing": "Zn, Zn at 2.4 Å", "note": "The lattice lengths are the unstrained crystal's, and the bare levels the strained film's.", "bare_work_function_eV": 4.13}, "fit": "19 cells of Zn(0001) on 7 of GeSb₂Te₄(0001), with [8-1-70] along [41-50], in 110.0 Å² and 193 atoms; the film is strained by −1.6% and −1.6% in the plane and +3.7% along its normal", "values": {"electron_barrier_eV": null, "hole_barrier_eV": null, "work_of_separation_J_per_m2": 0.48, "shortest_distance_across_A": 2.9, "interface_dipole_eV": null}, "standard_errors": {"electron_barrier_eV": null, "hole_barrier_eV": null, "interface_dipole_eV": null}, "definitions": {"electron_barrier_eV": "The substrate's conduction edge less the Fermi level.", "hole_barrier_eV": "The Fermi level less the substrate's valence edge.", "work_of_separation_J_per_m2": "The energy to part the interface into two relaxed slabs, with the film still strained.", "shortest_distance_across_A": "The shortest distance between an atom of the substrate and one of the film.", "interface_dipole_eV": "How far joining raises the film's levels against the substrate's, from where a common vacuum level puts them.", "standard_errors": "Rough allowances for tied endings, a field in a slab, charge in r²SCAN's bands or a semimetal's gap on the k-mesh. They aren't statistical, and leave out the method's own error."}, "search": ["the learned potential PET-MAD, with D3's dispersion, relaxed 32 placings, and has a work of separation of 0.65 J/m² for this one", "GeSb₂Te₄ ends, before relaxing and in one cell of its face, in Te, Sb at 1.7 Å", "Zn ends, before relaxing and in one cell of its face, in Zn, Zn at 2.4 Å"], "other_endings": [], "bonding": "shortest distance across 2.90 Å (Zn–Te, the film's atom first); contacts within 1.17 times their covalent radii and 0.7 Å of both atoms' shortest: Zn–Te 1.8 per nm² at 2.90–3.03 Å", "structure": {"cell_A": [[-2.13, 11.067, 0.0], [-8.52, -7.378, 0.0], [0.0, 0.0, 50.4]], "symbols": "Te Sb Te Ge Te Sb Te Te Sb Te Ge Te Sb Te Te Sb Te Ge Te Sb Te Te Sb Te Ge Te Sb Te Te Sb Te Ge Te Sb Te Te Sb Te Ge Te Sb Te Te Sb Te Ge Te Sb Te Te Sb Te Ge Te Sb Te Te Sb Te Ge Te Sb Te Te Sb Te Ge Te Sb Te Te Sb Te Ge Te Sb Te Te Sb Te Ge Te Sb Te Te Sb Te Ge Te Sb Te Te Sb Te Ge Te Sb Te Zn Zn Zn Zn Zn Zn Zn Zn Zn Zn Zn Zn Zn Zn Zn Zn Zn Zn Zn Zn Zn Zn Zn Zn Zn Zn Zn Zn Zn Zn Zn Zn Zn Zn Zn Zn Zn Zn Zn Zn Zn Zn Zn Zn Zn Zn Zn Zn Zn Zn Zn Zn Zn Zn Zn Zn Zn Zn Zn Zn Zn Zn Zn Zn Zn Zn Zn Zn Zn Zn Zn Zn Zn Zn Zn Zn Zn Zn Zn Zn Zn Zn Zn Zn Zn Zn Zn Zn Zn Zn Zn Zn Zn Zn Zn", "substrate_atoms": 98, "positions_from_the_learned_potential_A": [[-6.39, -1.23, 6.6], [-4.25, -2.46, 8.29], [-6.39, -3.69, 10.3], [-6.39, -1.23, 11.96], [-4.26, -2.46, 13.65], [-4.26, -0.0, 15.66], [-6.39, -1.23, 17.36], [-4.26, -2.46, 20.31], [-6.39, -3.69, 22.01], [-6.39, -1.23, 24.02], [-4.26, -2.46, 25.71], [-4.28, 0.01, 27.4], [-6.38, -1.22, 29.36], [-4.26, -2.43, 31.1], [-8.52, 2.46, 6.6], [-6.38, 1.23, 8.29], [-8.52, 0.0, 10.3], [-8.52, 2.46, 11.96], [-6.39, 1.23, 13.65], [-6.39, 3.69, 15.66], [-8.52, 2.46, 17.36], [-6.39, 1.23, 20.31], [-8.52, 0.0, 22.01], [-8.52, 2.46, 24.02], [-6.39, 1.23, 25.71], [-6.38, 3.7, 27.41], [-8.52, 2.46, 29.36], [-6.38, 1.21, 31.1], [-4.26, 2.46, 6.6], [-2.12, 1.23, 8.29], [-4.26, 0.0, 10.3], [-4.26, 2.46, 11.96], [-2.13, 1.23, 13.65], [-2.13, 3.69, 15.66], [-4.26, 2.46, 17.36], [-2.13, 1.23, 20.31], [-4.26, 0.0, 22.01], [-4.26, 2.46, 24.02], [-2.13, 1.23, 25.71], [-2.13, 3.68, 27.4], [-4.27, 2.46, 29.38], [-2.12, 1.25, 31.1], [-6.39, 6.15, 6.6], [-4.25, 4.92, 8.29], [-6.39, 3.69, 10.3], [-6.39, 6.15, 11.96], [-4.26, 4.92, 13.65], [-4.26, 7.38, 15.66], [-6.39, 6.15, 17.36], [-4.26, 4.92, 20.31], [-6.39, 3.69, 22.01], [-6.39, 6.15, 24.02], [-4.26, 4.92, 25.71], [-4.26, 7.39, 27.39], [-6.39, 6.12, 29.36], [-4.27, 4.93, 31.1], [-8.52, -4.92, 6.6], [-8.51, 4.92, 8.29], [-8.52, -7.38, 10.3], [-8.52, -4.92, 11.96], [-8.52, 4.92, 13.65], [-6.39, -3.69, 15.66], [-8.52, -4.92, 17.36], [-8.52, 4.92, 20.31], [-10.65, 3.69, 22.01], [-8.52, -4.92, 24.02], [-8.52, 4.92, 25.71], [-6.39, -3.69, 27.38], [-8.54, -4.91, 29.36], [-8.5, 4.9, 31.11], [-2.13, 6.15, 6.6], [-8.51, -2.46, 8.29], [-2.13, 3.69, 10.3], [-2.13, 6.15, 11.96], [-8.52, -2.46, 13.65], [-8.52, -0.0, 15.66], [-2.13, 6.15, 17.36], [-8.52, -2.46, 20.31], [-2.13, 3.69, 22.01], [-2.13, 6.15, 24.02], [-8.52, -2.46, 25.71], [-8.53, -0.0, 27.39], [-2.13, 6.13, 29.35], [-8.54, -2.46, 31.09], [-2.13, -1.23, 6.6], [-2.12, 8.61, 8.29], [-4.26, 7.38, 10.3], [-2.13, -1.23, 11.96], [-2.13, 8.61, 13.65], [-0.0, -0.0, 15.66], [-2.13, -1.23, 17.36], [-2.13, 8.61, 20.31], [-4.26, 7.38, 22.01], [-2.13, -1.23, 24.02], [-2.13, 8.61, 25.71], [-10.64, 3.68, 27.39], [-2.15, -1.23, 29.35], [-2.14, 8.61, 31.04], [-5.11, 5.35, 43.8], [-4.66, 3.92, 41.36], [-5.1, 5.35, 38.99], [-4.66, 3.94, 36.55], [-5.11, 5.36, 33.87], [-4.32, -1.45, 43.8], [-3.87, -2.87, 41.36], [-4.32, -1.44, 38.99], [-3.89, -2.86, 36.46], [-4.32, -1.43, 33.86], [-4.88, -3.97, 43.8], [-6.56, 5.67, 41.36], [-4.88, -3.97, 38.99], [-6.56, 5.68, 36.63], [-4.89, -3.99, 34.13], [-7.57, 4.57, 43.8], [-7.13, 3.15, 41.36], [-7.57, 4.58, 38.99], [-7.12, 3.16, 36.64], [-7.58, 4.57, 33.84], [-5.67, 2.82, 43.8], [-5.22, 1.4, 41.36], [-5.66, 2.83, 38.99], [-5.22, 1.39, 36.55], [-5.68, 2.85, 34.17], [-6.23, 0.3, 43.8], [-5.78, -1.12, 41.36], [-6.22, 0.3, 38.99], [-5.78, -1.12, 36.64], [-6.24, 0.31, 33.86], [-6.79, -2.23, 43.8], [-6.34, -3.65, 41.36], [-6.78, -2.22, 38.99], [-6.34, -3.65, 36.65], [-6.77, -2.21, 34.16], [-7.35, -4.75, 43.8], [-9.03, 4.9, 41.36], [-7.34, -4.74, 38.99], [-9.01, 4.9, 36.43], [-7.37, -4.72, 34.14], [-10.04, 3.79, 43.8], [-9.59, 2.37, 41.36], [-10.03, 3.8, 38.99], [-9.59, 2.37, 36.63], [-10.07, 3.79, 34.15], [-2.08, 8.65, 43.8], [-1.63, 7.23, 41.36], [-2.08, 8.65, 38.99], [-1.63, 7.23, 36.63], [-2.08, 8.65, 33.83], [-8.14, 2.04, 43.8], [-7.69, 0.62, 41.36], [-8.13, 2.05, 38.99], [-7.68, 0.62, 36.6], [-8.15, 2.07, 34.22], [-8.7, -0.48, 43.8], [-8.25, -1.9, 41.36], [-8.69, -0.47, 38.99], [-8.26, -1.92, 36.45], [-8.7, -0.45, 34.16], [-9.26, -3.0, 43.8], [-8.81, -4.42, 41.36], [-9.25, -3.0, 38.99], [-8.81, -4.43, 36.64], [-9.27, -2.99, 33.83], [-1.3, 1.85, 43.8], [-0.85, 0.43, 41.36], [-1.29, 1.86, 38.99], [-0.84, 0.44, 36.61], [-1.3, 1.86, 33.88], [-1.86, -0.67, 43.8], [-3.54, 8.97, 41.36], [-1.85, -0.67, 38.99], [-3.53, 8.98, 36.6], [-1.87, -0.68, 34.21], [-4.55, 7.87, 43.8], [-4.1, 6.45, 41.36], [-4.54, 7.88, 38.99], [-4.11, 6.45, 36.62], [-4.53, 7.86, 34.16], [-2.64, 6.12, 43.8], [-2.19, 4.7, 41.36], [-2.64, 6.13, 38.99], [-2.19, 4.69, 36.63], [-2.63, 6.13, 34.23], [-3.2, 3.6, 43.8], [-2.75, 2.18, 41.36], [-3.2, 3.6, 38.99], [-2.74, 2.18, 36.55], [-3.19, 3.6, 34.16], [-3.76, 1.07, 43.8], [-3.31, -0.35, 41.36], [-3.76, 1.08, 38.99], [-3.32, -0.35, 36.63], [-3.78, 1.07, 34.15]], "relaxed_positions_A": [[-6.39, -1.23, 6.6], [-4.25, -2.46, 8.29], [-6.39, -3.69, 10.3], [-6.39, -1.23, 11.96], [-4.26, -2.46, 13.65], [-4.26, 0.0, 15.66], [-6.39, -1.23, 17.36], [-4.26, -2.46, 20.31], [-6.39, -3.69, 22.01], [-6.39, -1.23, 24.02], [-4.26, -2.46, 25.71], [-4.28, 0.0, 27.39], [-6.38, -1.21, 29.36], [-4.26, -2.43, 31.1], [-8.52, 2.46, 6.6], [-6.38, 1.23, 8.29], [-8.52, 0.0, 10.3], [-8.52, 2.46, 11.96], [-6.39, 1.23, 13.65], [-6.39, 3.69, 15.66], [-8.52, 2.46, 17.36], [-6.39, 1.23, 20.31], [-8.52, 0.0, 22.01], [-8.52, 2.46, 24.02], [-6.39, 1.23, 25.71], [-6.39, 3.7, 27.39], [-8.52, 2.47, 29.37], [-6.39, 1.21, 31.11], [-4.26, 2.46, 6.6], [-2.12, 1.23, 8.29], [-4.26, 0.0, 10.3], [-4.26, 2.46, 11.96], [-2.13, 1.23, 13.65], [-2.13, 3.69, 15.66], [-4.26, 2.46, 17.36], [-2.13, 1.23, 20.31], [-4.26, 0.0, 22.01], [-4.26, 2.46, 24.02], [-2.13, 1.23, 25.71], [-2.13, 3.68, 27.39], [-4.26, 2.47, 29.39], [-2.12, 1.24, 31.11], [-6.39, 6.15, 6.6], [-4.25, 4.92, 8.29], [-6.39, 3.69, 10.3], [-6.39, 6.15, 11.96], [-4.26, 4.92, 13.65], [-4.26, 7.38, 15.66], [-6.39, 6.15, 17.36], [-4.26, 4.92, 20.31], [-6.39, 3.69, 22.01], [-6.39, 6.15, 24.02], [-4.26, 4.92, 25.71], [-4.27, 7.38, 27.38], [-6.4, 6.14, 29.36], [-4.28, 4.94, 31.11], [-8.52, -4.92, 6.6], [-8.51, 4.92, 8.29], [-8.52, -7.38, 10.3], [-8.52, -4.92, 11.96], [-8.52, 4.92, 13.65], [-6.39, -3.69, 15.66], [-8.52, -4.92, 17.36], [-8.52, 4.92, 20.31], [-10.65, 3.69, 22.01], [-8.52, -4.92, 24.02], [-8.52, 4.92, 25.71], [-6.4, -3.69, 27.37], [-8.54, -4.9, 29.36], [-8.5, 4.91, 31.11], [-2.13, 6.15, 6.6], [-8.51, -2.46, 8.29], [-2.13, 3.69, 10.3], [-2.13, 6.15, 11.96], [-8.52, -2.46, 13.65], [-8.52, 0.0, 15.66], [-2.13, 6.15, 17.36], [-8.52, -2.46, 20.31], [-2.13, 3.69, 22.01], [-2.13, 6.15, 24.02], [-8.52, -2.46, 25.71], [-8.53, -0.01, 27.38], [-2.13, 6.15, 29.36], [-8.55, -2.47, 31.1], [-2.13, -1.23, 6.6], [-2.12, 8.61, 8.29], [-4.26, 7.38, 10.3], [-2.13, -1.23, 11.96], [-2.13, 8.61, 13.65], [0.0, 0.0, 15.66], [-2.13, -1.23, 17.36], [-2.13, 8.61, 20.31], [-4.26, 7.38, 22.01], [-2.13, -1.23, 24.02], [-2.13, 8.61, 25.71], [-10.65, 3.68, 27.38], [-2.15, -1.22, 29.37], [-2.13, 8.61, 31.07], [-5.1, 5.35, 43.82], [-4.65, 3.93, 41.38], [-5.1, 5.36, 39.01], [-4.66, 3.95, 36.62], [-5.12, 5.34, 34.03], [-4.32, -1.44, 43.82], [-3.87, -2.86, 41.38], [-4.31, -1.43, 39.01], [-3.87, -2.85, 36.6], [-4.33, -1.46, 34.01], [-4.88, -3.97, 43.82], [-6.56, 5.68, 41.38], [-4.87, -3.96, 39.01], [-6.56, 5.68, 36.66], [-4.9, -3.99, 34.22], [-7.57, 4.58, 43.82], [-7.12, 3.16, 41.38], [-7.56, 4.58, 39.01], [-7.12, 3.17, 36.64], [-7.59, 4.56, 34.01], [-5.66, 2.83, 43.82], [-5.21, 1.41, 41.38], [-5.66, 2.84, 39.01], [-5.22, 1.41, 36.64], [-5.68, 2.82, 34.23], [-6.22, 0.31, 43.82], [-5.77, -1.12, 41.38], [-6.22, 0.31, 39.01], [-5.77, -1.11, 36.65], [-6.25, 0.29, 34.02], [-6.78, -2.22, 43.82], [-6.33, -3.64, 41.38], [-6.78, -2.21, 39.01], [-6.33, -3.63, 36.65], [-6.79, -2.23, 34.23], [-7.34, -4.74, 43.82], [-9.02, 4.9, 41.38], [-7.34, -4.74, 39.01], [-9.02, 4.91, 36.6], [-7.37, -4.75, 34.22], [-10.03, 3.8, 43.82], [-9.58, 2.38, 41.38], [-10.03, 3.81, 39.01], [-9.59, 2.38, 36.66], [-10.06, 3.78, 34.23], [-2.07, 8.65, 43.82], [-1.63, 7.23, 41.38], [-2.07, 8.66, 39.01], [-1.63, 7.24, 36.64], [-2.09, 8.64, 33.97], [-8.13, 2.05, 43.82], [-7.68, 0.63, 41.38], [-8.12, 2.06, 39.01], [-7.68, 0.64, 36.64], [-8.16, 2.05, 34.24], [-8.69, -0.47, 43.82], [-8.24, -1.89, 41.38], [-8.68, -0.46, 39.01], [-8.24, -1.89, 36.61], [-8.7, -0.48, 34.23], [-9.25, -2.99, 43.82], [-8.8, -4.42, 41.38], [-9.24, -2.99, 39.01], [-8.81, -4.41, 36.65], [-9.27, -3.0, 34.0], [-1.29, 1.86, 43.82], [-0.84, 0.44, 41.38], [-1.28, 1.87, 39.01], [-0.84, 0.45, 36.64], [-1.31, 1.84, 34.05], [-1.85, -0.66, 43.82], [-3.53, 8.98, 41.38], [-1.84, -0.66, 39.01], [-3.53, 8.99, 36.65], [-1.88, -0.69, 34.24], [-4.54, 7.88, 43.82], [-4.09, 6.46, 41.38], [-4.53, 7.89, 39.01], [-4.09, 6.46, 36.65], [-4.55, 7.86, 34.23], [-2.64, 6.13, 43.82], [-2.19, 4.71, 41.38], [-2.63, 6.14, 39.01], [-2.18, 4.71, 36.65], [-2.65, 6.12, 34.25], [-3.2, 3.61, 43.82], [-2.75, 2.19, 41.38], [-3.19, 3.61, 39.01], [-2.74, 2.19, 36.62], [-3.2, 3.59, 34.22], [-3.76, 1.08, 43.82], [-3.31, -0.34, 41.38], [-3.75, 1.09, 39.01], [-3.31, -0.33, 36.65], [-3.79, 1.06, 34.22]], "largest_force_eV_per_A": 0.02}, "notes_on_the_results": {"warnings": ["Spin–orbit coupling may close or invert GeSb₂Te₄'s gap, so its edges may be out by a few tenths of an eV.", "The Fermi level has reached r²SCAN's own conduction band, whose carriers hold it back, so the barriers are less sure. The edges are read just behind the relaxed atoms.", "The comparison with measurements had no search of the whole zone, and took every spin–orbit shift from r²SCAN, so it doesn't test how the edges of GeSb₂Te₄ are found here."], "why_null": "Values of electron_barrier_eV, hole_barrier_eV and interface_dipole_eV that aren't known to be sound are left out."}, "run_times": ["structure search with the learned potential PET-MAD and D3 (193 atoms): 169 s on 16 vCPUs (Intel Xeon).", "r²SCAN+rVV10 potentials and edges of a bulk crystal in our DFT code (7 atoms): 18 s on 16 vCPUs (Intel Xeon).", "HSE06 band edges of a bulk crystal in our DFT code (7 atoms): 31 s on 16 vCPUs (AMD EPYC).", "r²SCAN+rVV10 relaxation of a slab in our DFT code, 3 runs (95 to 193 atoms): 43 to 742 s each on 16 vCPUs (AMD EPYC, Intel Xeon).", "r²SCAN+rVV10 single point of a slab in our DFT code (193 atoms): 526 s on 60 vCPUs (Intel Xeon).", "r²SCAN+rVV10 single point of a slab in our DFT code, 2 runs (95 to 98 atoms): 121 to 132 s each on 16 vCPUs (AMD EPYC, Intel Xeon).", "HSE06 band edges of GeSb₂Te₄, at listed points and over the zone, in our DFT code (7 atoms): 35 s on 16 vCPUs (Intel Xeon).", "HSE06 band edges of GeSb₂Te₄ over the zone, without and with spin–orbit coupling, each started from r²SCAN, in our DFT code (7 atoms): 131 s on 16 vCPUs (Intel Xeon)."]}